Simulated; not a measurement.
{"formula": "YAg3Al2", "space_group": "Cmcm", "property": "Bader charges", "method": {"name": "r²SCAN, with Bader's analysis of the density", "program": "our DFT code", "known_error": "In our tests on over 100 crystals, our DFT code's and VASP's mean charges of an element differed by 0.01 e in the median, and by about 0.3 e at most, in perchlorates, where our DFT code's match a calculation with all the electrons."}, "notes": ["Sites are numbered by element in the order of the structure's list, and are given only where an element's atoms differ by 0.05 e or more.", "A Bader charge is not an oxidation state: in a salt it's usually smaller, and in an alloy it also counts how the atoms share the space.", "Our own script averages the atoms' charges, and gives any maximum of the density on a bond between two like atoms of a non-metal or metalloid to those atoms.", "Electrons between the atoms, as in an electride, count as an atom's unless the density has a maximum there."], "caution": "The crystal's structure or ground state is in some doubt; see the notes after the results.", "structure": {"cell": {"a": 9.877, "b": 8.474, "c": 5.55}, "sites": [["Y", "4c", 0, 0.1528, 0.25], ["Ag", "4c", 0, 0.5152, 0.25], ["Ag", "8g", 0.1623, 0.779, 0.25], ["Al", "8e", 0.2727, 0, 0]], "relaxed_in": "r²SCAN", "starting_structure": "a guess, made by putting other elements into a known structure and scaling its cell"}, "values": {"mean_charges_e": {"Y": 1.69, "Ag": -1.24, "Al": 1.02}, "charges_of_unlike_sites_e": {"Ag1": -1.16, "Ag2": -1.28}, "mean_basin_volumes_Å3": {"Y": 17.6, "Ag": 24.9, "Al": 12.0}}, "ground_state": {"method": "r²SCAN", "program": "our DFT code", "energy_above_hull_meV_per_atom": 105, "magnetic_order": "none"}, "notes_on_the_results": {"notes": ["The remaining notes are on the crystal's structure and ground state.", "Another structure of this formula, one built by analogy with a form of CeAg₃Al₂, in space group Cmmm, lies 89 meV per atom below the crystal."]}, "run_times": {"this_property": ["Our DFT code, r²SCAN single point with Bader charges (12 atoms, 420 k-points): 11 s on 16 vCPUs (Intel Xeon)."]}}